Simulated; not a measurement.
{"property": "how strain changes a point defect's energies", "host": "monoclinic HfO2", "formula": "HfO2", "defect": "S on a site of O paired with Sn on a site of Hf", "symbol": "S_O–Sn_Hf", "method": "Plane-wave PAW DFT, in a supercell of 144 sites with one k-point away from Γ, Gaussian smearing of 0.01 eV and no symmetry, at 0 K and without vibrations, dispersion or spin–orbit coupling. Each charge starts from its own lowest site, structure and spin, which a search of many sites, rebonded shapes and random moves had found in r²SCAN and HSE06, without strain and with an older build. HSE06 relaxed the atoms to 0.005 eV/Å without strain, and to 0.01 at each strain of the series. DD-r²SCAN and r²SCAN each moved the atoms again, without strain. Each method has its own lattice and elastic constants, and its cutoff's middle is 510 eV in HSE06, 570 eV in DD-r²SCAN and 570 eV in r²SCAN. DD-r²SCAN is a dielectric-dependent global hybrid on r²SCAN, whose 22.0% of exact exchange is the inverse of r²SCAN's optical permittivity. Each relaxed cell was searched for lower electronic states. A strained one starts from the unstrained structure and magnetic order, so another form may come lower under strain. Dipoles come from the stress less the perfect supercell's, averaged over the defect's own symmetry. Charged formation energies have Kumagai and Oba's correction, with r²SCAN's static permittivity and its slope in the strain. Their dipoles take the band edge's own slope, in place of the program's estimated offset.", "known_error": "Against measurements, and as a share of their mean size, HSE06 missed the volumes of 12 dopants in Si, Ge, GaAs and diamond by 20% on average, the pressure shifts of 16 levels in Si, Ge, GaAs and InP by 19%, and the traceless dipoles of 6 defects in Si and diamond by 26%, with every clear sign right. Most of those levels' shifts are largely the band's own. No other host was checked, and so no oxide or nitride.", "definitions": "Strain and stress are positive in tension. The conventional cell's a lies along x and its b in the plane of x and y, and tensors are listed as xx, yy, zz, yz, xz and xy. The elastic dipole is minus the formation energy's slope in the strain, with the atoms' chemical potentials fixed. The relaxation volume is that energy's slope in the pressure, where 1 Å³ is 6.24 meV/GPa. It's the crystal's change of volume at a fixed number of sites. An atom's listed neighbours are only its nearest, and may leave out bonds that are over about a tenth longer. A charged defect's values depend on where its electrons go, and have the Fermi level tied to the valence band's top unless they name the conduction band. Where a strain splits either edge, dipoles and slopes take its mean, while the series takes the highest valence state and the lowest conduction one. Under biaxial strain the crystal is a film on the named plane with a free face, and under uniaxial stress a bar along the named direction with free sides, both by linear elasticity. The values hold only for the printed form and its copies under the host's symmetry. Any form on an unlike site or along an unlike bond wasn't strained, though it can lie close in energy and have slopes of the other sign.", "notes": ["By the search it can also take the charge +4, +6 and +8, at which it wasn't strained."], "host_crystal": {"space_group": "P2_1/c", "a_b_c_Å": {"HSE06": [5.127, 5.174, 5.302], "DD-r²SCAN": [5.102, 5.164, 5.274], "r²SCAN": [5.113, 5.182, 5.295]}, "β_in_HSE06_degrees": 99.6, "volume_per_atom_Å3": {"HSE06": 11.56, "DD-r²SCAN": 11.42, "r²SCAN": 11.53}, "bulk_modulus_GPa": {"HSE06": 209, "DD-r²SCAN": 202, "r²SCAN": 195}, "elastic_constants_in_HSE06_GPa": {"C11": 358, "C12": 180, "C13": 107, "C15": 45, "C22": 421, "C23": 174, "C25": -9, "C33": 305, "C35": 2, "C44": 97, "C46": -11, "C55": 101, "C66": 141}, "band_gap_eV": {"HSE06": 5.72, "DD-r²SCAN": 6.59, "r²SCAN": 4.59}, "gap_under_pressure_meV_per_GPa": {"HSE06": 0.4, "DD-r²SCAN": 7.8, "r²SCAN": 5.4}, "dipole_to_add_per_unit_charge_for_the_conduction_band_in_HSE06_eV": [0.9, 1.7, -2.1, 0.0, -2.7, 0.0]}, "states": [{"charge": 2, "net_spin_μB": 0, "structure_in_HSE06": {"point_group_within_0.1_Å": "1", "in_words": "One S lies between the sites, with 1 O at 1.69 Å. One Sn has 6 O at 2.02 to 2.22 Å, and lies on a site of Hf, which in the perfect crystal has 7 neighbours at a mean 2.15 Å. A site of O, which in the perfect crystal has 3 neighbours at a mean 2.08 Å, is empty, with 1 Sn at 2.25 Å and 2 Hf at 2.30 to 2.32 Å from its middle.", "nearest_atoms_Å": ["S 0.11 -0.03 1.55", "Sn -0.45 -0.37 -1.75", "O -0.02 1.15 2.75", "O 0.71 1.20 -2.29", "O -1.08 -1.76 -3.08", "O 1.29 -1.27 -1.23", "O -1.78 0.85 -0.67", "O -1.45 -1.78 -0.44", "O -1.57 0.74 -3.31", "Hf -1.01 2.10 0.95", "Hf 2.30 -0.79 0.57"]}, "Bader_charges_and_volumes_in_HSE06": "S -0.08 e and 16.8 Å³; Sn +2.58 e and 10.5 Å³; the perfect host's Hf +2.77 e and 9.8 Å³; the perfect host's O -1.39 e and 12.5 Å³", "elastic_dipole_eV": {"HSE06": [8.9, 16.1, 7.9, -2.0, 4.2, -1.7], "DD-r²SCAN": [8.4, 16.4, 6.1, -2.2, 4.6, -1.9], "r²SCAN": [9.4, 16.7, 6.8, -2.1, 4.4, -1.4]}, "relaxation_volume_Å3": {"HSE06": 6.6, "DD-r²SCAN": 5.1, "r²SCAN": 6.2}, "relaxation_volume_with_the_Fermi_level_at_the_conduction_band_Å3": {"HSE06": 6.7, "DD-r²SCAN": 7.6, "r²SCAN": 7.9}, "slopes_of_the_formation_energy": {"meV_per_%_of_biaxial_strain": {"(0 0 1)": {"HSE06": -163, "DD-r²SCAN": -176, "r²SCAN": -181}}, "meV_per_%_of_strain_under_uniaxial_stress": {"[1 0 0]": {"HSE06": 3, "DD-r²SCAN": 10, "r²SCAN": 0}}}}, {"charge": 0, "net_spin_μB": 0, "structure_in_HSE06": {"point_group_within_0.1_Å": "1", "in_words": "One Sn has 5 O at 2.00 to 2.19 Å and 1 S at 2.31 Å, and lies 0.39 Å from a site of Hf, which in the perfect crystal has 7 neighbours at a mean 2.15 Å. One S has 1 Sn at 2.31 Å, 2 Hf at 2.44 to 2.52 Å and 2 O at 2.70 to 2.71 Å, and lies 0.63 Å from a site of O, which in the perfect crystal has 3 neighbours at a mean 2.08 Å. The host's other largest moves are O by 0.40 Å.", "nearest_atoms_Å": ["Sn -0.44 -1.04 0.24", "S 0.45 1.02 -0.26", "O 1.35 -1.91 0.39", "O -1.55 -2.39 1.26", "O -1.10 -2.17 -1.35", "O 0.23 -0.33 2.17", "O -2.04 0.27 0.98", "Hf 2.71 1.93 -0.41", "Hf 0.00 1.46 -2.70", "O 1.45 3.48 0.23", "O -1.67 0.43 -1.85"]}, "Bader_charges_and_volumes_in_HSE06": "Sn +2.45 e and 10.3 Å³; S -1.06 e and 20.2 Å³", "elastic_dipole_eV": {"HSE06": [13.6, 17.0, 8.1, -6.2, 5.3, 3.1], "DD-r²SCAN": [13.8, 17.0, 7.6, -6.5, 5.5, 3.3], "r²SCAN": [13.9, 17.2, 7.6, -5.9, 5.3, 3.1]}, "relaxation_volume_Å3": {"HSE06": 8.1, "DD-r²SCAN": 7.4, "r²SCAN": 7.9}, "slopes_of_the_formation_energy": {"meV_per_%_of_biaxial_strain": {"(0 0 1)": {"HSE06": -214, "DD-r²SCAN": -220, "r²SCAN": -222}}, "meV_per_%_of_strain_under_uniaxial_stress": {"[1 0 0]": {"HSE06": -35, "DD-r²SCAN": -36, "r²SCAN": -37}}}}, {"charge": -2, "net_spin_μB": 0, "structure_in_HSE06": {"point_group_within_0.1_Å": "1", "in_words": "One S has 2 Hf at 2.39 to 2.41 Å, 2 O at 2.64 to 2.74 Å, 1 Sn at 2.65 Å, 1 Hf at 2.90 Å and 1 O at 2.92 Å, and lies 0.89 Å from a site of O, which in the perfect crystal has 3 neighbours at a mean 2.08 Å. One Sn has 2 O at 2.14 to 2.16 Å, 1 O at 2.38 Å, 1 O at 2.56 Å and 1 S at 2.65 Å, and lies 0.17 Å from a site of Hf, which in the perfect crystal has 7 neighbours at a mean 2.15 Å. The host's other largest moves are O by 0.48 Å, O by 0.39 Å, O by 0.36 Å and O by 0.31 Å.", "nearest_atoms_Å": ["S 0.14 0.15 1.32", "Sn -0.15 -0.17 -1.29", "O 1.72 -1.14 -0.94", "O 0.92 1.56 -2.01", "O -1.07 -1.71 -2.86", "Hf -0.94 2.27 1.43", "Hf 2.40 -0.63 0.95", "O -1.59 -1.84 -0.01", "O 1.19 -2.27 1.54", "O -2.12 1.27 -0.11", "O -0.21 1.73 3.52", "Hf -1.15 -0.04 3.91", "O -1.86 -1.56 2.58"]}, "Bader_charges_and_volumes_in_HSE06": "S -1.19 e and 20.6 Å³; Sn +1.50 e and 16.2 Å³", "elastic_dipole_eV": {"HSE06": [32.5, 35.2, 12.6, 1.2, 3.1, -6.8], "DD-r²SCAN": [34.2, 35.7, 14.9, 1.2, 3.2, -7.1], "r²SCAN": [32.6, 34.3, 13.9, 1.0, 3.3, -6.7]}, "relaxation_volume_Å3": {"HSE06": 17.6, "DD-r²SCAN": 18.5, "r²SCAN": 18.3}, "relaxation_volume_with_the_Fermi_level_at_the_conduction_band_Å3": {"HSE06": 17.5, "DD-r²SCAN": 16.0, "r²SCAN": 16.6}, "slopes_of_the_formation_energy": {"meV_per_%_of_biaxial_strain": {"(0 0 1)": {"HSE06": -550, "DD-r²SCAN": -547, "r²SCAN": -527}}, "meV_per_%_of_strain_under_uniaxial_stress": {"[1 0 0]": {"HSE06": -159, "DD-r²SCAN": -171, "r²SCAN": -162}}}}], "levels": [{"transition": "(+2/0)", "notes": ["These charges' lowest forms are different centres, on unlike sites, along unlike axes or with their parts exchanged. So this level and its shifts hold only if the defect can move from one to the other."], "above_the_valence_band_eV": {"HSE06": 1.8, "DD-r²SCAN": 2.18, "r²SCAN": 1.02}, "growth_of_its_distance_from_the_valence_band_meV_per_GPa": {"HSE06": 5, "DD-r²SCAN": 7, "r²SCAN": 5}, "growth_of_its_distance_from_the_conduction_band_meV_per_GPa": {"HSE06": -4, "DD-r²SCAN": 1, "r²SCAN": 0}}, {"transition": "(0/-2)", "notes": ["These charges' lowest forms are different centres, on unlike sites, along unlike axes or with their parts exchanged. So this level and its shifts hold only if the defect can move from one to the other."], "above_the_valence_band_eV": {"HSE06": 4.59, "DD-r²SCAN": 5.24, "r²SCAN": 3.84}, "growth_of_its_distance_from_the_valence_band_meV_per_GPa": {"HSE06": 30, "DD-r²SCAN": 35, "r²SCAN": 33}, "growth_of_its_distance_from_the_conduction_band_meV_per_GPa": {"HSE06": -29, "DD-r²SCAN": -27, "r²SCAN": -27}}], "agreement_of_the_methods": "Each of the defect's volumes and slopes has 3 methods. Of the 15 that aren't close to zero, they differ on the sign of 1 (the shift of (+2/0) from the conduction band), and their range is a median 8% of the largest size. They agree on the order of the charges' volumes.", "series_in_HSE06": {"hydrostatic_pressure": {"volume_change_%": [-1.5, 0.0, 1.5], "pressure_GPa": [3.05, 0.0, -3.16], "band_gap_eV": [5.732, 5.718, 5.723], "charge_+2": {"change_in_formation_energy_meV": [115, 0, -146], "the_same_at_the_conduction_band_meV": [142, 0, -136], "mean_distance_from_S_to_its_1_nearest_O_Å": [1.688, 1.688, 1.689], "mean_distance_from_Sn_to_its_6_nearest_O_Å": [2.085, 2.095, 2.105]}, "charge_0": {"change_in_formation_energy_meV": [146, 0, -171], "mean_distance_from_Sn_to_its_5_nearest_O_Å": [2.086, 2.087, 2.089], "mean_distance_from_S_to_its_1_nearest_Sn_Å": [2.3, 2.305, 2.309]}, "charge_-2": {"change_in_formation_energy_meV": [346, 0, -342], "mean_distance_from_S_to_its_2_nearest_Hf_Å": [2.395, 2.4, 2.401], "mean_distance_from_Sn_to_its_3_nearest_O_Å": [2.214, 2.226, 2.244]}, "(+2/0)_between_different_centres_above_the_valence_band_eV": [1.819, 1.803, 1.791], "(0/-2)_between_different_centres_above_the_valence_band_eV": [4.695, 4.595, 4.51]}, "biaxial_strain_on_(0 0 1)": {"strain_%": [-2.0, -1.0, 0.0, 1.0, 2.0], "stress_GPa": [-8.91, -4.41, 0.0, 4.24, 8.28], "volume_change_per_unit_strain": 1.08, "band_gap_eV": [5.882, 5.782, 5.718, 5.67, 5.63], "rise_of_the_valence_top_beyond_its_mean_slope_meV": [-37, -8, 0, -7, -28], "charge_+2": {"change_in_formation_energy_meV": [284, 154, 0, -173, -365], "the_same_at_the_conduction_band_meV": [611, 281, 0, -270, -542], "mean_distance_from_S_to_its_1_nearest_O_Å": [1.687, 1.688, 1.688, 1.69, 1.69], "mean_distance_from_Sn_to_its_6_nearest_O_Å": [2.08, 2.087, 2.095, 2.103, 2.111]}, "charge_0": {"change_in_formation_energy_meV": [436, 216, 0, -213, -424], "mean_distance_from_Sn_to_its_5_nearest_O_Å": [2.069, 2.079, 2.087, 2.093, 2.098], "mean_distance_from_S_to_its_1_nearest_Sn_Å": [2.268, 2.286, 2.305, 2.323, 2.343]}, "charge_-2": {"change_in_formation_energy_meV": [1115, 555, 0, -542, -1071], "mean_distance_from_S_to_its_2_nearest_Hf_Å": [2.373, 2.385, 2.4, 2.414, 2.431], "mean_distance_from_Sn_to_its_3_nearest_O_Å": [2.16, 2.199, 2.226, 2.251, 2.273]}, "(+2/0)_between_different_centres_above_the_valence_band_eV": [1.88, 1.834, 1.803, 1.784, 1.774], "(0/-2)_between_different_centres_above_the_valence_band_eV": [4.934, 4.765, 4.595, 4.43, 4.271]}, "uniaxial_stress_along_[1 0 0]": {"strain_%": [-1.0, 0.0, 1.0], "stress_GPa": [-2.48, 0.0, 2.59], "volume_change_per_unit_strain": 0.49, "band_gap_eV": [5.737, 5.718, 5.7], "charge_+2": {"change_in_formation_energy_meV": [-4, 0, -1], "the_same_at_the_conduction_band_meV": [34, 0, -38], "mean_distance_from_S_to_its_1_nearest_O_Å": [1.688, 1.688, 1.689], "mean_distance_from_Sn_to_its_6_nearest_O_Å": [2.092, 2.095, 2.098]}, "charge_0": {"change_in_formation_energy_meV": [32, 0, -38], "mean_distance_from_Sn_to_its_5_nearest_O_Å": [2.087, 2.087, 2.087], "mean_distance_from_S_to_its_1_nearest_Sn_Å": [2.304, 2.305, 2.305]}, "charge_-2": {"change_in_formation_energy_meV": [151, 0, -167], "mean_distance_from_S_to_its_2_nearest_Hf_Å": [2.398, 2.4, 2.401], "mean_distance_from_Sn_to_its_3_nearest_O_Å": [2.219, 2.226, 2.235]}, "(+2/0)_between_different_centres_above_the_valence_band_eV": [1.822, 1.803, 1.785], "(0/-2)_between_different_centres_above_the_valence_band_eV": [4.654, 4.595, 4.531]}}, "run_times": ["HSE06 relaxation and search for lower states of the perfect supercell, in the DFT code (144 atoms): 42 s on one H200.", "HSE06 relaxation and search for lower states, in the DFT code, 3 runs (144 atoms): 47 to 59 s each on one H100.", "HSE06 relaxations and searches for lower states under strain of the perfect supercell, in the DFT code, 2 runs (144 atoms): 76 to 92 s each on one H200.", "HSE06 relaxations and searches for lower states under strain of the perfect supercell, in the DFT code (144 atoms): 138 s on one H100.", "HSE06 relaxations and searches for lower states under strain, in the DFT code, 3 runs (144 atoms): 282 to 321 s each on one H100.", "DD-r²SCAN relaxation and search for lower states of the perfect supercell, in the DFT code (144 atoms): 56 s on one H200.", "DD-r²SCAN relaxation and search for lower states, in the DFT code, 3 runs (144 atoms): 59 to 70 s each on one H100.", "r²SCAN relaxation and search for lower states of the perfect supercell, in the DFT code (144 atoms): 178 s on 16 vCPUs (AMD EPYC).", "r²SCAN relaxation and search for lower states, in the DFT code, 3 runs (144 atoms): 255 to 346 s each on 16 vCPUs (AMD EPYC 9755, Intel Xeon 6975P-C)."]}